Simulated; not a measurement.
{"property": "nucleation of a metal on a surface: a small cluster, flat against heaped", "metal": "Mn", "atoms": 6, "substrate": "W(110)", "series": ["Mn clusters on W(110), by the number of atoms", "Clusters of 6 atoms on W(110), by the metal", "Clusters of 6 Mn atoms, by the substrate"], "slab": "The slab was cut from the bulk crystal, and its lowest 48 atoms are held. Its cell has 96 atoms.", "method": "Plane-wave PAW DFT, with a dipole correction, a 3×3 k-mesh and 0.15 eV of Gaussian smearing, from which the energies are extrapolated to none. r²SCAN+rVV10 (cutoff 510 eV) chose the structures. RPBE (420 eV) and PBEsol (420 eV) relaxed those again wherever they give a value, with no wider search. Each of these has its own lattice constant. In the DFT code each final energy had a search for lower electronic states with collinear spins, which doesn't try every magnetic order. There is no spin–orbit, zero-point or thermal term, and no vibrations were calculated. The free atom is in each method's lowest state, which needn't be the real atom's.", "search": "The learned potentials PET-MAD-S v1.6.0 and PET-OMat-S v1.0.0 (with D3) relaxed 200 random, grown and altered starts, and any that split or came within 4.3 Å of its periodic image was dropped. r²SCAN+rVV10 at 450 eV on a 2×2 k-mesh shifted off Γ began to relax 24 of their low structures, and went on with 8, of which 3 had the full settings. A potential also chose some of the relaxations' steps, but every structure here ends on DFT's own forces (at most 0.06 eV/Å, or 0.08 in the other relaxed methods).", "definitions": "A cluster is heaped if an atom sits on top of others, or stands over 1.2 Å above one and clearly further from the slab, so an upright one counts. Any other is called flat, and can be tilted, puckered or even three-dimensional. Either may be a saddle. One under which a bond of the slab has parted counts apart, as reacted. Reactions, alloying and defects weren't searched for. But for their difference, the energies are of the lower of flat and heaped, and a positive binding is a gain.", "known_errors": "This method missed our own marks against measurements. In r²SCAN+rVV10, dimers' binding on metals had a median error of 47% (0.09 eV; always guessing the measured median gives 34%), too strong in 6 of 14, with the right sign in 10 of 11 changes over 0.1 eV. Lone atoms' binding, nearly all on metals, had a median error of 26% (0.53 eV; always guessing the measured median gives 15%), too strong in 21 of 26, with the right sign in 48 of 62 changes over 0.1 eV. Whether the flat cluster of six is the lower gave the observed wetting in 50 of 59 pairs, and wrongly said 'wets' in 9 and 'does not wet' in 0, while guessing that metals alone are wetted gets 50. No nitride, silica or passivated face was among these. A search of twice the effort from another seed, on 25 random pairs of this sort, ended over 0.1 eV lower for 8 of 129 structures and as much higher for 1 (by at most 1.2 eV, or 11% of that one's binding against free atoms). It found 6 forms that the first hadn't, and missed 3. With a denser mesh (and a metal one layer thicker) or a wider sheet, the binding per atom of 12 clusters of four against free atoms moved by at most 0.09 eV (2%). Heaped less flat moved by at most 0.11 eV (10% of its mean size), but for one case whose new search missed the lowest heap, by 2.0 eV.", "energies_eV": {"heaped less flat, for the whole cluster (positive if flat is lower)": {"r²SCAN+rVV10": 1.58, "RPBE": 1.23, "PBEsol": 1.18}, "binding per atom, against lone adatoms": {"r²SCAN+rVV10": 0.27, "RPBE": 0.26, "PBEsol": 0.38}, "binding of the last atom, against a lone adatom": {"r²SCAN+rVV10": 0.51, "RPBE": 0.42, "PBEsol": 0.58}, "binding per atom, against free atoms": {"r²SCAN+rVV10": 3.79, "RPBE": 3.31, "PBEsol": 4.29}, "binding against two clusters, of 4 and 2 atoms": {"r²SCAN+rVV10": 0.72, "RPBE": 0.64, "PBEsol": 0.89}, "binding against two clusters, of 3 and 3 atoms": {"r²SCAN+rVV10": 0.75, "RPBE": 0.64, "PBEsol": 0.8}}, "agreement_on_the_sign": {"heaped less flat, for the whole cluster (positive if flat is lower)": "all 3 methods agree", "binding per atom, against lone adatoms": "all 3 methods agree"}, "structures_in_r²SCAN+rVV10": {"surface_cell_ang": [[10.95, -7.74], [7.3, 10.33]], "flat": {"shape": "planar", "raised_atoms": 0, "distances_between_neighbours_ang": [2.71, 2.71, 2.71, 2.71, 2.8, 2.8, 3.02, 3.06, 3.06], "each_atom's_nearest_in_the_slab_ang": ["W 2.62, W 2.70", "W 2.56, W 2.67", "W 2.59, W 2.70", "W 2.59, W 2.70", "W 2.59, W 2.67, W 2.96", "W 2.59, W 2.67, W 2.96"], "heights_over_the_clean_slab's_highest_atom_but_H_ang": [2.16, 2.09, 2.14, 2.14, 2.11, 2.11], "largest_move_of_a_slab_atom_but_H_ang": 0.12, "bader_charge_e": 1.24, "atoms'_Hirshfeld_moments_muB": [3.9, 4.2, -4.2, -4.2, -4.2, -4.2], "moment_of_the_cell_muB": -8.1, "work_function_eV": 4.22, "binding_within_the_cluster_lifted_off_and_frozen_eV": 5.9, "binding_of_that_frozen_cluster_to_the_slab_eV": 16.82, "distance_to_its_periodic_image_ang": 8.3, "atoms_from_its_middle_ang": ["Mn 0.25 0.35 0.03", "Mn -1.49 -2.11 -0.04", "Mn 1.31 -2.14 0.02", "Mn -2.45 0.52 0.02", "Mn 2.95 0.44 -0.01", "Mn -0.57 2.93 -0.01"], "nearest_slab_atoms_ang": ["W -0.63 -0.88 -2.11", "W -1.53 1.72 -2.09", "W 2.13 -0.87 -2.09", "W 0.31 4.33 -2.11", "W 3.98 1.73 -2.11", "W -2.47 -3.49 -2.11", "W 1.25 1.77 -2.03", "W 0.27 -3.50 -2.07", "W -3.39 -0.91 -2.07", "W -4.28 1.69 -2.09", "W 3.02 -3.47 -2.09", "W 4.87 -0.86 -2.08", "W -2.44 4.30 -2.08"]}, "heaped": {"shape": "three-dimensional", "raised_atoms": 1, "distances_between_neighbours_ang": [2.5, 2.58, 2.7, 2.73, 2.76, 2.77, 2.8, 2.87, 2.98, 3.05, 3.21], "each_atom's_nearest_in_the_slab_ang": ["W 2.60, W 2.62", "W 4.02", "W 2.58, W 2.67", "W 2.61, W 2.61, W 2.93", "W 2.63, W 2.73", "W 2.64, W 2.65, W 2.97"], "heights_over_the_clean_slab's_highest_atom_but_H_ang": [2.06, 4.03, 2.11, 2.06, 2.19, 2.14], "largest_move_of_a_slab_atom_but_H_ang": 0.09, "bader_charge_e": 1.02, "atoms'_Hirshfeld_moments_muB": [3.9, -4.6, -4.2, 3.7, -4.3, 4.1], "moment_of_the_cell_muB": -1.8, "work_function_eV": 4.09, "binding_within_the_cluster_lifted_off_and_frozen_eV": 6.75, "binding_of_that_frozen_cluster_to_the_slab_eV": 14.38, "distance_to_its_periodic_image_ang": 8.2, "atoms_from_its_middle_ang": ["Mn -0.99 -1.92 -0.37", "Mn 0.10 -0.66 1.60", "Mn -0.02 3.18 -0.32", "Mn 0.92 0.65 -0.37", "Mn -1.81 0.71 -0.24", "Mn 1.81 -1.96 -0.30"], "nearest_slab_atoms_ang": ["W -0.98 1.97 -2.40", "W -0.06 -0.63 -2.42", "W 1.80 2.03 -2.40", "W -1.93 -3.24 -2.43", "W 0.80 -3.25 -2.37", "W 2.69 -0.55 -2.36", "W 0.85 4.59 -2.42", "W -2.83 -0.66 -2.37", "W 3.55 -3.18 -2.37", "W -1.89 4.55 -2.39", "W -3.72 1.94 -2.38"]}}, "lone_adatom": {"binding_against_the_free_atom_eV": {"r²SCAN+rVV10": 3.51, "RPBE": 3.05, "PBEsol": 3.91}, "in_r²SCAN+rVV10": {"each_atom's_nearest_in_the_slab_ang": ["W 2.60, W 2.60, W 2.99"], "heights_over_the_clean_slab's_highest_atom_but_H_ang": [2.05], "largest_move_of_a_slab_atom_but_H_ang": 0.05, "bader_charge_e": 0.31, "atoms'_Hirshfeld_moments_muB": [4.3], "moment_of_the_cell_muB": 3.8, "work_function_eV": 4.63}}, "free_atom's_unpaired_electrons": {"r²SCAN+rVV10": 5.0, "RPBE": 5.0, "PBEsol": 5.0}, "clean_slab_in_r²SCAN+rVV10": {"work_function_eV": 4.98}, "other_runs": "Those of the lone adatom, the clean slab and the other references are in this pair's record of two atoms, and each smaller cluster's in its own.", "run_times": ["search for a cluster's structures on the learned potential PET-MAD-S v1.6.0 (102 atoms): 570 s on 8 vCPUs (AMD EPYC).", "search for a cluster's structures on the learned potential PET-OMat-S v1.0.0 (102 atoms): 519 s on 8 vCPUs (AMD EPYC).", "r²SCAN+rVV10 points of a first look at a cluster (first steps chosen on PET-MAD-S v1.6.0, corrected to them), in the DFT code, 11 runs (102 atoms): 343 to 1,009 s each on 16 vCPUs (AMD EPYC, AMD EPYC 9755, Intel Xeon, Intel Xeon 6975P-C).", "r²SCAN+rVV10 points of a first look at a cluster (first steps chosen on PET-OMat-S v1.0.0, corrected to them), in the DFT code, 13 runs (102 atoms): 421 to 1,356 s each on 16 vCPUs (AMD EPYC, Intel Xeon).", "r²SCAN+rVV10 points that relax a cluster (first steps chosen on PET-OMat-S v1.0.0, corrected to them), in the DFT code, 7 runs (102 atoms): 614 to 1,887 s each on 16 vCPUs (Intel Xeon, Intel Xeon 6975P-C).", "r²SCAN+rVV10 points that relax a cluster (first steps chosen on PET-MAD-S v1.6.0, corrected to them), in the DFT code (102 atoms): 873 s on 16 vCPUs (AMD EPYC).", "r²SCAN+rVV10 points that relax a cluster, with the search for lower states (first steps chosen on PET-OMat-S v1.0.0, corrected to them), in the DFT code, 2 runs (102 atoms): 2,551 to 6,487 s each on 32 vCPUs (AMD EPYC 9755, Intel Xeon).", "r²SCAN+rVV10 points that relax a cluster, with the search for lower states (first steps chosen on PET-MAD-S v1.6.0, corrected to them), in the DFT code (102 atoms): 3,801 s on 32 vCPUs (AMD EPYC 9755).", "RPBE points that relax a cluster, with the search for lower states (first steps chosen on PET-OMat-S v1.0.0, corrected to them), in the DFT code (102 atoms): 1,738 s on 32 vCPUs (AMD EPYC 9755).", "PBEsol points that relax a cluster, with the search for lower states (first steps chosen on PET-OMat-S v1.0.0, corrected to them), in the DFT code (102 atoms): 1,606 s on 32 vCPUs (AMD EPYC 9755).", "r²SCAN+rVV10 single points of a cluster lifted off its slab, with the search for lower states, in the DFT code, 2 runs (6 atoms): 425 to 806 s each on 8 vCPUs (AMD EPYC, AMD EPYC 9755).", "RPBE points that relax a cluster, with the search for lower states (first steps chosen on PET-MAD-S v1.6.0, corrected to them), in the DFT code (102 atoms): 2,635 s on 32 vCPUs (AMD EPYC 9755).", "PBEsol points that relax a cluster, with the search for lower states (first steps chosen on PET-MAD-S v1.6.0, corrected to them), in the DFT code (102 atoms): 2,234 s on 32 vCPUs (AMD EPYC)."]}